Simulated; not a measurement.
{"material": "Fm-3m Ca(100) on Pmc2₁ AlInN₂(100) [wurtzite (11-20)]", "family": "metals on semiconductors and insulators", "design": {"substrate": "AlInN2", "film": "Ca", "fit": 1}, "method": "One abrupt interface between two stoichiometric slabs in vacuum, at 0 K, with the film strained to the substrate. Indices are on the axes of each space group's standard setting. Each crystal was relaxed beforehand in r²SCAN+rVV10 in VASP. The learned potential PET-MAD ranked its faces and endings, and with D3 chose the arrangement, and but for magnetic metals and some other magnets set the film's thinning and inner displacements and each slab's far face, which DFT holds as they are. r²SCAN+rVV10 in our DFT code (PAW, 480 eV, dipole correction) relaxed up to 6 Å on each side of the interface, and the same atoms of each slab alone, for up to three pairs of endings. The values are those of the pair with the highest work of separation less the cost of its two cuts, which is the potential's less what the bare slabs gain in DFT. Band edges are those of the unstrained bulk crystals in HSE06, plus any spin–orbit shift from r²SCAN in VASP, lined up by the atoms' potentials in each slab's middle, and followed to the interface along any field there.", "check_against_measurements": {"summary": "The barriers were compared with published measurements on 249 pairs, whatever face was measured and with a pair's two barriers related by its measured gap, and were 0.45 eV off for electrons and 0.53 for holes (root mean square), with the largest misses on wide gaps. Their differences between two substrates under one metal beat predicting none, though for electrons only narrowly without the gaps of over 5 eV, but those between two metals on one substrate didn't: they were 0.44 eV off against 0.38, though 70% of those measured at 0.2 eV or more had the right sign. The works were compared with those of 62 pairs, mostly from liquid drops on ceramics or glass and then raised by 28% (the median by which the solid metals' calculated surface energies exceed their liquids' measured surface tensions), and were 0.76 J/m² too high on average, most of all on nitrides, SiC and diamond, and their differences were worse than predicting none (1.04 against 0.54 J/m²). The dipole is unchecked. Where two metals' barriers were calculated to differ by 0.65 eV or more, the measured difference was typically a third of that, so a ranking of metals is the calculation's, and may not hold in real contacts. The 25 electron barriers that were calculated at 0.6 eV or less, with 1.5 eV or more for holes, were 0.5 eV too low on average. About a fifth of the library was added after this comparison: most of its magnets, ordered alloys and semimetals, every crystal of over 24 atoms, and those with Pr, Nd or a noble gas. Eleven electron barriers with those metals, seven of them Cr's, were then 0.77 eV off, or 0.43 without Cr on BN, which was 2.2 eV too low. Three more were stopped unfinished.", "properties": {"electron barrier": {"bar": "missed, with an error in a change of substrate of 0.63 eV, against a bar of 0.40 and 1.31 for predicting no change", "least_change_taken_as_resolved": "0.65 eV"}, "hole barrier": {"bar": "missed, with an error in a change of substrate of 0.80 eV, against a bar of 0.40 and 1.71 for predicting no change", "least_change_taken_as_resolved": "0.8 eV"}}, "failed": {"a barrier's change between two metals on one substrate": "an error of 0.44 eV, against a bar of 0.40 and 0.38 for predicting no change", "work of separation": "an error in a change of 1.04 J/m², against a bar of 0.45 and 0.54 for predicting no change"}}, "known_limit": "Against measurements of liquid metals on crystals with a gap, this method's works of separation did worse than predicting no change. They are those of ideal, clean faces, and can be many times the measured ones, above all on diamond, SiC and nitrides.", "warnings": ["Under this face, AlInN₂'s ordered cell has planes with unlike shares of In and Al, where a random alloy's are alike. So its bare levels and the values belong to this ordering and ending, and needn't be the alloy's.", "AlInN₂ is a small ordered cell, which stands for a crystal whose mixed atoms are usually disordered. Its gap and band edges may differ from a random one's by a few tenths of an eV.", "Nothing tests how far the two crystals would react in time, or whether this interface could be grown. Other faces, endings or oxygen contents can give very different values."], "substrate": {"formula": "AlInN2", "space_group": "Pmc2_1", "lattice_lengths_A": [3.288, 5.762, 5.368], "face": "(100)", "cells_in_the_ending": 1, "outer_planes_before_relaxing": "In₂N₂, Al₂N₂ at 1.6 Å", "on_the_relaxed_bare_face": "each element's outermost atom lies at a depth of 0.0 Å for N, 0.0 Å for In and 1.6 Å for Al", "hse06_gap_eV": 2.51, "r2scan_rvv10_gap_without_spin_orbit_coupling_eV": 1.75, "spin_orbit_coupling_included": true, "bare_ionisation_energy_eV": 5.71, "bare_electron_affinity_eV": 3.2}, "film": {"formula": "Ca", "space_group": "Fm-3m", "lattice_lengths_A": [5.555, 5.555, 5.555], "face": "(100)", "cells_in_the_ending": 1, "outer_planes_before_relaxing": "Ca, Ca at 2.8 Å", "note": "The lattice lengths are the unstrained crystal's, and the bare levels the strained film's.", "bare_work_function_eV": 2.84}, "fit": "2 cells of Ca(100) on 1 of AlInN₂(100), with [010] along [001], in 30.9 Å² and 58 atoms; the film is strained by +3.7% and −3.4% in the plane and +0.3% along its normal", "values": {"electron_barrier_eV": 1.36, "hole_barrier_eV": 1.15, "work_of_separation_J_per_m2": 2.78, "shortest_distance_across_A": 2.17, "interface_dipole_eV": -1.72}, "standard_errors": {}, "definitions": {"electron_barrier_eV": "The substrate's conduction edge less the Fermi level.", "hole_barrier_eV": "The Fermi level less the substrate's valence edge.", "work_of_separation_J_per_m2": "The energy to part the interface into two relaxed slabs, with the film still strained.", "shortest_distance_across_A": "The shortest distance between an atom of the substrate and one of the film.", "interface_dipole_eV": "How far joining raises the film's levels against the substrate's, from where a common vacuum level puts them."}, "search": ["the learned potential PET-MAD, with D3's dispersion, relaxed 32 placings of 2 pairs of endings, and has a work of separation of 2.67 J/m² for this one", "AlInN₂ ends, before relaxing and in one cell of its face, in In₂N₂, Al₂N₂ at 1.6 Å", "AlInN₂'s indices are on its ordered cell's axes, and its (100) is the (11-20) face of its parent wurtzite"], "other_endings": ["in the same DFT with AlInN₂ ending in Al₂N₂, In₂N₂ at 1.6 Å, which ranks 0.77 J/m² behind: electron barrier 0.12 eV, hole barrier 2.40 eV, dipole −1.55 eV and work of separation 2.00 J/m², with a bare ionisation energy of 6.79 eV for AlInN₂ and Ca–N nearest across (its joined cell's furthest atom, of Al, moved 0.13 Å; less sure, for charge in r²SCAN's own bands)"], "bonding": "shortest distance across 2.17 Å (Ca–N, the film's atom first); contacts within 1.17 times their covalent radii and 0.7 Å of both atoms' shortest: Ca–N 6.5 per nm² at 2.17 Å", "structure": {"cell_A": [[5.368, 0.0, 0.0], [0.0, 5.762, 0.0], [0.0, 0.0, 44.8]], "symbols": "Al Al N N In In N N Al Al N N In In N N Al Al N N In In N N Al Al N N In In N N Al Al N N In In N N Al Al N N In In N N Ca Ca Ca Ca Ca Ca Ca Ca Ca Ca", "substrate_atoms": 48, "positions_from_the_learned_potential_A": [[2.76, 3.59, 7.23], [0.07, 2.18, 7.23], [4.51, 3.67, 6.92], [1.82, 2.1, 6.92], [5.34, 4.79, 8.5], [2.66, 0.98, 8.5], [2.15, 4.67, 8.63], [4.83, 1.09, 8.63], [2.7, 3.79, 10.26], [0.02, 1.97, 10.26], [4.59, 3.68, 10.21], [1.9, 2.08, 10.21], [0.0, 4.75, 11.87], [2.69, 1.01, 11.87], [2.19, 4.67, 11.87], [4.87, 1.09, 11.87], [2.7, 3.81, 13.52], [0.01, 1.96, 13.52], [4.57, 3.65, 13.52], [1.89, 2.11, 13.52], [0.0, 4.75, 15.16], [2.69, 1.01, 15.16], [2.19, 4.67, 15.16], [4.87, 1.09, 15.16], [2.7, 3.81, 16.81], [0.01, 1.96, 16.81], [4.57, 3.65, 16.81], [1.89, 2.11, 16.81], [0.0, 4.75, 18.45], [2.69, 1.01, 18.45], [2.19, 4.67, 18.45], [4.87, 1.09, 18.45], [2.7, 3.81, 20.09], [0.01, 1.96, 20.09], [4.57, 3.65, 20.09], [1.89, 2.11, 20.09], [5.35, 4.75, 21.76], [2.66, 1.01, 21.76], [2.16, 4.68, 21.7], [4.84, 1.08, 21.7], [2.64, 3.83, 23.34], [5.33, 1.93, 23.34], [4.53, 3.64, 23.4], [1.84, 2.12, 23.41], [5.28, 4.67, 25.13], [2.59, 1.09, 25.13], [2.07, 4.75, 24.86], [4.76, 1.01, 24.86], [5.19, 1.44, 37.88], [5.19, 4.32, 35.2], [5.18, 1.44, 32.43], [5.19, 4.34, 29.67], [5.21, 1.58, 26.92], [2.51, 4.32, 37.88], [2.5, 1.44, 35.2], [2.5, 4.32, 32.43], [2.51, 1.42, 29.67], [2.54, 4.17, 26.92]], "relaxed_positions_A": [[2.76, 3.59, 7.23], [0.07, 2.18, 7.23], [4.51, 3.67, 6.92], [1.82, 2.1, 6.92], [5.34, 4.79, 8.5], [2.66, 0.98, 8.5], [2.15, 4.67, 8.63], [4.83, 1.09, 8.63], [2.7, 3.79, 10.26], [0.02, 1.97, 10.26], [4.59, 3.68, 10.21], [1.9, 2.08, 10.21], [0.0, 4.75, 11.87], [2.69, 1.01, 11.87], [2.19, 4.67, 11.87], [4.87, 1.09, 11.87], [2.7, 3.81, 13.52], [0.01, 1.96, 13.52], [4.57, 3.65, 13.52], [1.89, 2.11, 13.52], [0.0, 4.75, 15.16], [2.69, 1.01, 15.16], [2.19, 4.67, 15.16], [4.87, 1.09, 15.16], [2.7, 3.81, 16.81], [0.01, 1.96, 16.81], [4.57, 3.65, 16.81], [1.89, 2.11, 16.81], [0.0, 4.75, 18.45], [2.69, 1.01, 18.45], [2.19, 4.67, 18.45], [4.87, 1.09, 18.45], [2.7, 3.81, 20.09], [0.01, 1.96, 20.09], [4.57, 3.65, 20.09], [1.89, 2.11, 20.09], [5.35, 4.75, 21.76], [2.67, 1.01, 21.76], [2.16, 4.68, 21.7], [4.85, 1.09, 21.7], [2.65, 3.83, 23.35], [5.33, 1.93, 23.35], [4.53, 3.64, 23.42], [1.85, 2.12, 23.42], [5.3, 4.67, 25.12], [2.61, 1.09, 25.12], [2.09, 4.76, 24.88], [4.77, 1.0, 24.88], [5.19, 1.44, 37.92], [5.19, 4.32, 35.23], [5.19, 1.44, 32.47], [5.19, 4.34, 29.7], [5.21, 1.56, 26.93], [2.51, 4.32, 37.92], [2.5, 1.44, 35.23], [2.5, 4.32, 32.47], [2.51, 1.42, 29.7], [2.52, 4.19, 26.93]], "largest_force_eV_per_A": 0.068}, "run_times": ["structure search with the learned potential PET-MAD and D3 (58 atoms): 134 s on 16 vCPUs (AMD EPYC).", "r²SCAN+rVV10 potentials and edges of a bulk crystal in our DFT code (8 atoms): 5 s on 16 vCPUs (AMD EPYC).", "HSE06 band edges of a bulk crystal in our DFT code (8 atoms): 9 s on 16 vCPUs (AMD EPYC).", "r²SCAN+rVV10 relaxation of a slab in our DFT code, 4 runs (48 to 58 atoms): 48 to 207 s each on 16 vCPUs (AMD EPYC, Intel Xeon).", "r²SCAN+rVV10 single point of a slab in our DFT code, 4 runs (48 to 58 atoms): 29 to 83 s each on 16 vCPUs (AMD EPYC, Intel Xeon).", "r²SCAN+rVV10 relaxation of a slab in our DFT code (10 atoms): 18 s on 16 vCPUs (AMD EPYC).", "r²SCAN+rVV10 single point of a slab in our DFT code (10 atoms): 17 s on 16 vCPUs (AMD EPYC)."]}